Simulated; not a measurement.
{"title": "Ordered monolayers of R–SO₃H (R = 1H,1H,2H,2H-perfluorodecyl) on bare Rh(111)", "method": "Plane-wave PAW DFT in VASP 6.6.1, at 0 K with no vibrations. rev-vdW-DF2 relaxed the structures, and r²SCAN+rVV10, optB88-vdW and BEEF-vdW are single points on those. The three vdW-DFs use VASP's recommended PAW datasets at 500 eV, and r²SCAN+rVV10 harder ones at 600 eV. The single points have real-space projectors, a dipole correction and on a metal a finer mesh of k-points than the relaxations. Smearing is Gaussian, of 0.15 eV on a metal and otherwise 0.03, and energies are extrapolated to none. At each density, rigid molecules with extended chains were packed from random starts, the learned potential PET-MAD-S with D3 relaxed and varied the best of those, and DFT relaxed the lowest few. The free molecule is the lowest of up to four conformers, with its chain extended.", "known_errors": "This kind of calculation missed our marks against measured monolayers, each of which was compared at its measured density, or else at the one with the lowest energy per molecule. For 33 layers the change of work function was off by 0.5 to 0.6 eV (69 to 87%, by the functional), mostly too negative, which is about as poor as guessing one value. Only 8 of those were measured from a clean face, and there rev-vdW-DF2 was off by 0.4 eV (56%). The tilts of 22 were off by 23° (109%), mostly too large. The thicknesses of 13 were off by 18%, and the densities of 18 by 19%, both mostly too small. The energies are unchecked. A second, harder search of 55 random layers found a packing over 0.1 eV lower for 3 of them, by up to 0.3 eV (16%). It moved their changes of work function, which depend strongly on the packing, by about 0.14 eV (12%) on average, and by up to 1.6 eV. Finer k-points moved 16 layers' energies by at most 0.02 eV (0.3% on average). The layer is a perfect crystal with at most three molecules in its cell, on a flat face. So small a cell can space the heads unevenly, which overstates a layer's crowding. A real layer has disordered chains, domains and pinholes, and may rebuild the face, as thiolates do on Cu, Ag and Au by binding adatoms. The search started from the stated form of the head, with acidic protons free to move, so another form may be lower. No barrier to forming the layer, or to its falling apart, was calculated. The energies leave out the entropy that a gas loses on binding, and any solvent, so they don't by themselves say which density forms. ", "face": {"name": "bare Rh(111)", "made": "The slab was cut from the bulk crystal, with 4 atomic layers. The lowest 2 are held at the bulk's places. It keeps the lattice constants of r²SCAN+rVV10, and was relaxed again in each layer's own cell.", "caveat": "In r²SCAN+rVV10 this slab is slightly lower with weak magnetic moments, which are probably an artefact of the functional."}, "molecule": {"formula": "C₁₀H₅F₁₇O₃S", "smiles": "OS(=O)(=O)CCC(F)(F)C(F)(F)C(F)(F)C(F)(F)C(F)(F)C(F)(F)C(F)(F)C(F)(F)F", "R": "1H,1H,2H,2H-perfluorodecyl"}, "equation": "R–SO₃H → RSO₃* + ½ H₂", "notation": "* marks what is on the face, and a negative energy is downhill from the clean face and the gas. A tilt is from the face's normal, and the thickness runs from the clean face's highest atom to each molecule's highest, both other than H, and is averaged over the cell's molecules. The change of work function is that of the vacuum level over the face, against that under the slab.", "layers": [{"molecules_per_nm²": 3.22, "area_per_molecule_Å²": 31.1, "molecules_in_the_cell": 2, "k_points": "4×8", "energy_of_the_equation_per_molecule_eV": {"rev-vdW-DF2": -1.88, "r²SCAN+rVV10": -2.37, "optB88-vdW": -2.46, "BEEF-vdW": -1.68}, "energy_per_area_in_rev-vdW-DF2_eV_per_nm²": -6.1, "change_of_work_function_eV": {"rev-vdW-DF2": 0.47, "r²SCAN+rVV10": 0.56, "optB88-vdW": 0.52, "BEEF-vdW": 0.69}, "work_function_of_the_clean_slab_eV": {"rev-vdW-DF2": 5.45, "r²SCAN+rVV10": 5.24, "optB88-vdW": 5.46, "BEEF-vdW": 5.36}, "tilt_of_each_tail_degrees": [35, 34], "thickness_Å": 14.3, "gauche_bonds_within_the_cell's_tails": 0, "each_molecule's_bonds_to_the_face_Å": ["O–Rh 2.14, O–Rh 2.21, O–Rh 2.23", "O–Rh 2.14, O–Rh 2.14"], "packings_relaxed_with_the_potential": 80, "DFT's_other_packings_above_it_eV_per_molecule": [0.06, 0.18]}, {"molecules_per_nm²": 2.68, "area_per_molecule_Å²": 37.3, "molecules_in_the_cell": 1, "k_points": "6×8", "energy_of_the_equation_per_molecule_eV": {"rev-vdW-DF2": -1.81, "r²SCAN+rVV10": -2.28, "optB88-vdW": -2.33, "BEEF-vdW": -1.66}, "energy_per_area_in_rev-vdW-DF2_eV_per_nm²": -4.9, "change_of_work_function_eV": {"rev-vdW-DF2": -0.41, "r²SCAN+rVV10": -0.37, "optB88-vdW": -0.37, "BEEF-vdW": -0.21}, "work_function_of_the_clean_slab_eV": {"rev-vdW-DF2": 5.45, "r²SCAN+rVV10": 5.24, "optB88-vdW": 5.46, "BEEF-vdW": 5.36}, "tilt_of_each_tail_degrees": [48], "thickness_Å": 13.2, "gauche_bonds_within_the_cell's_tails": 0, "each_molecule's_bonds_to_the_face_Å": ["O–Rh 2.16, O–Rh 2.18, O–Rh 2.36"], "packings_relaxed_with_the_potential": 80, "DFT's_other_packings_above_it_eV_per_molecule": [0.06, 0.08]}, {"molecules_per_nm²": 2.3, "area_per_molecule_Å²": 43.5, "molecules_in_the_cell": 1, "k_points": "7×7", "energy_of_the_equation_per_molecule_eV": {"rev-vdW-DF2": -1.66, "r²SCAN+rVV10": -2.15, "optB88-vdW": -2.12, "BEEF-vdW": -1.41}, "energy_per_area_in_rev-vdW-DF2_eV_per_nm²": -3.8, "change_of_work_function_eV": {"rev-vdW-DF2": -0.63, "r²SCAN+rVV10": -0.59, "optB88-vdW": -0.62, "BEEF-vdW": -0.44}, "work_function_of_the_clean_slab_eV": {"rev-vdW-DF2": 5.46, "r²SCAN+rVV10": 5.24, "optB88-vdW": 5.47, "BEEF-vdW": 5.36}, "tilt_of_each_tail_degrees": [53], "thickness_Å": 12.2, "gauche_bonds_within_the_cell's_tails": 0, "each_molecule's_bonds_to_the_face_Å": ["O–Rh 2.16, O–Rh 2.19, O–Rh 2.35"], "packings_relaxed_with_the_potential": 79, "DFT's_other_packings_above_it_eV_per_molecule": [0.01, 0.05]}], "between_the_densities": {"molecules_per_nm²_with_the_lowest_energy_per_molecule": {"rev-vdW-DF2": 3.22, "r²SCAN+rVV10": 3.22, "optB88-vdW": 3.22, "BEEF-vdW": 3.22}, "one_density_is_within_0.05_eV_of_the_lowest_in_every_method": true, "energy_of_each_added_molecule_eV": {"from 2.30 to 2.68 per nm²": {"rev-vdW-DF2": -2.7, "r²SCAN+rVV10": -3.1, "optB88-vdW": -3.6, "BEEF-vdW": -3.1}, "from 2.68 to 3.22 per nm²": {"rev-vdW-DF2": -2.2, "r²SCAN+rVV10": -2.8, "optB88-vdW": -3.1, "BEEF-vdW": -1.8}}, "note": "An added molecule's energy is a small difference between two layers, which magnifies their errors several times."}, "structure_of_one_layer": {"molecules_per_nm²": 3.22, "cell_Å": [[-9.375, 6.959, 0.0], [-2.679, -4.639, 0.0], [0.0, 0.0, 42.0]], "atoms_Å": ["Rh -8.04 1.55 1.00 held", "Rh -6.70 0.77 3.19 held", "Rh -5.35 -0.00 5.35", "Rh -4.04 -0.77 7.50", "Rh -10.71 1.55 1.00 held", "Rh -9.37 0.77 3.19 held", "Rh -8.04 -0.00 5.34", "Rh -6.72 -0.75 7.49", "Rh -6.70 3.87 1.00 held", "Rh -5.36 3.09 3.19 held", "Rh -4.01 2.31 5.36", "Rh -2.69 1.56 7.57", "Rh -9.37 3.87 1.00 held", "Rh -8.04 3.09 3.19 held", "Rh -6.68 2.31 5.37", "Rh -5.38 1.55 7.57", "Rh -2.68 -3.09 1.00 held", "Rh -10.71 3.09 3.19 held", "Rh -9.38 2.33 5.36", "Rh -8.04 1.53 7.51", "Rh -2.68 1.55 1.00 held", "Rh -1.34 0.77 3.19 held", "Rh -0.01 -0.00 5.38", "Rh -10.68 1.52 7.50", "Rh -1.34 -0.77 1.00 held", "Rh -9.37 5.41 3.19 held", "Rh -8.05 4.63 5.36", "Rh -6.69 3.87 7.51", "Rh -4.02 -0.77 1.00 held", "Rh -2.68 -1.55 3.19 held", "Rh -1.34 -2.32 5.38", "Rh -9.33 3.84 7.57", "Rh -6.70 -0.77 1.00 held", "Rh -5.36 -1.55 3.19 held", "Rh -4.01 -2.32 5.38", "Rh -2.69 -3.11 7.55", "Rh -5.36 1.55 1.00 held", "Rh -4.02 0.77 3.19 held", "Rh -2.67 0.01 5.39", "Rh -1.34 -0.77 7.57", "O -0.05 -3.07 9.79", "S -1.33 -2.40 10.17", "O -1.37 -0.97 9.77", "O -2.52 -3.16 9.68", "C -1.45 -2.47 11.94", "C -2.79 -1.88 12.40", "C -2.97 -2.09 13.89", "F -3.22 -3.43 14.16", "F -1.81 -1.74 14.55", "C -4.14 -1.27 14.50", "F -3.83 0.06 14.40", "F -5.26 -1.52 13.74", "C -4.48 -1.60 16.00", "F -5.20 -2.76 16.03", "F -3.32 -1.78 16.69", "C -5.30 -0.47 16.72", "F -6.25 0.00 15.87", "F -4.43 0.53 17.03", "C -6.00 -0.93 18.05", "F -5.19 -1.82 18.70", "F -7.17 -1.55 17.74", "C -6.31 0.26 19.02", "F -5.14 0.67 19.60", "F -6.83 1.30 18.29", "C -7.33 -0.09 20.16", "F -6.98 -1.28 20.72", "F -8.58 -0.19 19.62", "C -7.40 0.97 21.31", "F -6.28 0.96 22.06", "F -7.58 2.21 20.80", "F -8.45 0.67 22.10", "H -1.33 -3.54 12.20", "H -0.59 -1.91 12.33", "H -2.84 -0.81 12.18", "H -3.63 -2.38 11.88", "O -2.79 1.81 9.69", "S -4.05 1.75 10.50", "O -5.22 1.27 9.69", "O -3.90 0.98 11.71", "C -4.43 3.44 10.98", "C -5.66 3.40 11.88", "C -5.83 4.65 12.72", "F -4.62 5.15 13.15", "F -6.43 5.67 11.98", "C -6.71 4.34 13.97", "F -7.90 3.83 13.51", "F -6.06 3.37 14.68", "C -7.05 5.54 14.92", "F -5.90 6.20 15.25", "F -7.86 6.39 14.21", "C -7.77 5.13 16.26", "F -6.98 4.25 16.93", "F -8.95 4.53 15.94", "C -8.06 6.34 17.22", "F -8.54 7.39 16.51", "F -6.89 6.71 17.82", "C -9.11 5.99 18.34", "F -10.35 5.97 17.76", "F -8.83 4.74 18.84", "C -9.14 7.00 19.53", "F -9.16 8.27 19.03", "F -8.02 6.83 20.28", "C -10.37 6.84 20.49", "F -11.53 7.13 19.86", "F -10.43 5.58 20.97", "F -10.21 7.69 21.52", "H -3.53 3.81 11.49", "H -4.58 4.02 10.05", "H -6.58 3.24 11.30", "H -5.56 2.55 12.57"]}, "run_times": ["rev-vdW-DF2 relaxation of a molecule in VASP, with the learned potential PET-MAD-S choosing the steps, 3 runs (36 atoms): 554 to 1,291 s each on 32 vCPUs (AMD EPYC).", "single points of a molecule in VASP, in rev-vdW-DF2, optB88-vdW, BEEF-vdW (36 atoms): 1,272 s on 32 vCPUs (AMD EPYC).", "single points of a molecule in VASP, in r²SCAN+rVV10 (36 atoms): 409 s on 32 vCPUs (Intel Xeon).", "rev-vdW-DF2 relaxation of a molecule in VASP, with the learned potential PET-MAD-S choosing the steps (2 atoms): 160 s on 8 vCPUs (AMD EPYC).", "single points of a molecule in VASP, in rev-vdW-DF2, optB88-vdW, BEEF-vdW (2 atoms): 206 s on 8 vCPUs (AMD EPYC).", "single points of a molecule in VASP, in r²SCAN+rVV10 (2 atoms): 183 s on 8 vCPUs (AMD EPYC).", "search over packings with the learned potential PET-MAD-S and D3 (110 atoms): 719 s on 32 vCPUs (AMD EPYC).", "rev-vdW-DF2 relaxation in VASP, with the learned potential PET-MAD-S choosing the steps, 9 runs (59 to 110 atoms): 1,032 to 10,007 s each on 32 vCPUs (AMD EPYC, Intel Xeon).", "rev-vdW-DF2 relaxation in VASP, with the learned potential PET-MAD-S choosing the steps, 7 runs (24 to 40 atoms): 1,227 to 3,642 s each on 16 vCPUs (AMD EPYC, Intel Xeon).", "single points in VASP, in rev-vdW-DF2, optB88-vdW, BEEF-vdW, 4 runs (59 to 110 atoms): 4,411 to 14,328 s each on 32 vCPUs (AMD EPYC, Intel Xeon).", "single points in VASP, in rev-vdW-DF2, optB88-vdW, BEEF-vdW, 4 runs (24 to 40 atoms): 5,047 to 8,014 s each on 16 vCPUs (AMD EPYC, Intel Xeon).", "single points in VASP, with no result as it stopped with an error: 37,032 s on 32 vCPUs (AMD EPYC).", "single points in VASP, with no result as it passed its time limit: 39,604 s on 32 vCPUs (Intel Xeon).", "single points in VASP, in r²SCAN+rVV10 (110 atoms): 20,775 s on 60 vCPUs (Intel Xeon).", "single points in VASP, in rev-vdW-DF2, with spin, 3 runs (59 to 110 atoms): 1,537 to 3,557 s each on 32 vCPUs (AMD EPYC).", "single points in VASP, in r²SCAN+rVV10, 5 runs (24 to 63 atoms): 6,478 to 18,860 s each on 32 vCPUs (AMD EPYC, Intel Xeon).", "search over packings with the learned potential PET-MAD-S and D3, 2 runs (59 to 63 atoms): 238 to 257 s each on 16 vCPUs (Intel Xeon)."]}